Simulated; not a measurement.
{"title": "Diffusion of S through IrO₂, as an interstitial", "series": ["Light impurities in IrO₂, between the sites", "S in conducting borides, oxides and phosphides, between the sites"], "method": "Plane-wave PAW DFT in VASP 6.6.1, in a neutral periodic cell of the ideal crystal, of fixed size, with no spin–orbit coupling. The supercells have no spin, though PBEsol tested the guest's main structures for a moment. The learned potentials PET-MAD-S 1.6 and PET-OMat-S 1.0 proposed structures and shaped the optimiser's steps, and give none of the values. r²SCAN relaxed them with quicker settings: a coarse 2×2×2 k-mesh, a smearing of 0.2 eV, a cutoff of 400 eV, and softer PAW datasets, some with fewer semicore shells. Those also gave the guest's force constants, by central differences with the host held still. Its final energies are single points at 500 eV, with the recommended or harder datasets, on a 5×5×5 mesh in the coarse mesh's density (Harris's energy), extrapolated from a smearing of 0.1 eV to none. For those each structure was given any symmetry that it had within 0.1 Å, and stretched to those datasets' lattice, which was relaxed at 800 eV. r²SCAN+rVV10, PBEsol and RPBE gave single points at those structures on the coarse mesh, stretched to each one's own lattice (for r²SCAN+rVV10 only to first order, by the pressure), and take r²SCAN's correction for the mesh and its force constants. Each relaxed its own gases and elements.", "search": "Between them the potentials found 39 forms and tried 189 paths. r²SCAN's runs on those that could matter numbered 43 for single points, 1 for relaxations and 4 for searches for saddles. Each new saddle that converged was followed down to its ends. Twenty random cases were searched again, harder and from another seed but with the same potentials. They gave no path that was over 0.02 eV (1%) lower. The guest may push out a host atom that stays near, but the crystal has no other defect. In a real film, grain boundaries are often much faster than the lattice.", "definitions": "A migration barrier is the highest saddle of the lowest path found on which the guest can travel without end in those directions, over its lowest form. Directions are on the conventional cell's three axes. The diffusivity is a lone interstitial's, from harmonic transition-state theory for each hop found, summed over the crystal's network of them. It counts only the guest's own vibrations, and leaves out the host's, tunnelling, recrossing, expansion, melting and changes of phase. The theory fails where a barrier is under a few kT, and an error of 0.1 eV is 0.75 decades at 400 °C. The activation energy and D₀ are those of the tangent to ln D against 1/kT. The permeability is the interstitials' steady flux times a film's thickness, with 1 bar of each named gas on one side and no guest on the other. It assumes a dilute solution, surfaces in equilibrium with the gases, and that no compound of the guest forms, so under a reactive gas it's only a coefficient, to be scaled down to the guest's real activity. A relaxation volume is the defect's swelling of the crystal at a fixed shape: the rise in the cell's pressure times its volume, over the bulk modulus for an even scaling of the perfect crystal. A free crystal's can differ much where the crystal is anisotropic or its atoms shift under pressure, and a small one even in sign. The strain energy is roughly what the even swelling would release, and hasn't been taken off.", "known_errors": "We found no sound measurement for this sort of guest and host, so these values are unchecked. In tests, a still finer mesh moved barriers by up to 0.04 eV (3%) in eight cases, harder datasets at 600 eV by up to 0.01 eV (1%) in six, and a self-consistent density by as much in five. The fine mesh's own correction can be 0.2 eV (about 10%), so the path that the coarse one chose may not be quite the lowest. The cell's size wasn't tested. Relaxation volumes come from the coarse mesh, and were up to 12% off for five interstitials, and probably about 20% for copper's vacancy, though one doubtful test gave 50%. A hop that seemed to lie well under the highest had only one single point, which can miss its top.", "host": {"name": "IrO₂", "structure": "rutile", "space_group": "P4_2/mnm (136)", "r²SCAN lattice constants, Å": [4.505, 4.505, 3.177], "r²SCAN bulk modulus, under a uniform stretch with no relaxation, GPa": 307, "supercell": "144 sites, about 13 Å or more from their images", "formation energy, eV per atom": {"r²SCAN": -0.89, "r²SCAN+rVV10": -0.94, "PBEsol": -0.85, "RPBE": -0.58}, "r²SCAN mean Bader charges, e": {"Ir": 1.75, "O": -0.87}}, "traps": "In r²SCAN, the Ir vacancy binds this guest by 5.26 eV. In r²SCAN, the O vacancy binds this guest by 5.50 eV. With vacancies in equilibrium, r²SCAN has at most about 10^-14 of the guests as interstitials at 400 °C. So a measured diffusivity would be that much lower, unless the guest moves faster with vacancies, which wasn't calculated. Such traps lower the effective diffusivity, but not the steady permeation by interstitials.", "values": {"migration barrier along [0 0 1], eV": {"static": {"r²SCAN": 1.43, "r²SCAN+rVV10": 1.37, "PBEsol": 1.18, "RPBE": 1.4}, "with zero-point energies": {"r²SCAN": 1.37, "r²SCAN+rVV10": 1.31, "PBEsol": 1.11, "RPBE": 1.34}}, "migration barrier in all three dimensions, eV": {"static": {"r²SCAN": 2.21, "r²SCAN+rVV10": 2.3, "PBEsol": 2.27, "RPBE": 1.93}, "with zero-point energies": {"r²SCAN": 2.2, "r²SCAN+rVV10": 2.28, "PBEsol": 2.24, "RPBE": 1.91}}, "agreement": "r²SCAN, r²SCAN+rVV10, PBEsol and RPBE put the lowest static barrier from 1.18 to 1.43 eV, a spread of 17% of r²SCAN's value.", "diffusivity in the fastest direction": {"direction, in r²SCAN at 400 °C": "along [0 0 1]", "log₁₀ D, with D in m²/s": {"100 °C": {"r²SCAN": -25.3, "r²SCAN+rVV10": -24.5, "PBEsol": -21.9, "RPBE": -24.9}, "400 °C": {"r²SCAN": -16.8, "r²SCAN+rVV10": -16.4, "PBEsol": -14.9, "RPBE": -16.6}, "800 °C": {"r²SCAN": -12.9, "r²SCAN+rVV10": -12.6, "PBEsol": -11.7, "RPBE": -12.7}}, "activation energy at 400 °C, eV": {"r²SCAN": 1.41, "r²SCAN+rVV10": 1.36, "PBEsol": 1.16, "RPBE": 1.39}, "log₁₀ D₀ at 400 °C, with D₀ in m²/s": {"r²SCAN": -6.2, "r²SCAN+rVV10": -6.2, "PBEsol": -6.2, "RPBE": -6.2}}, "diffusivity in the slowest direction": {"direction, in r²SCAN at 400 °C": "within the (0 0 1) plane", "log₁₀ D, with D in m²/s": {"100 °C": {"r²SCAN": -35.8, "r²SCAN+rVV10": -36.9, "PBEsol": -36.5, "RPBE": -31.9}, "400 °C": {"r²SCAN": -22.4, "r²SCAN+rVV10": -23.0, "PBEsol": -22.9, "RPBE": -20.3}, "800 °C": {"r²SCAN": -16.2, "r²SCAN+rVV10": -16.6, "PBEsol": -16.5, "RPBE": -14.9}}, "activation energy at 400 °C, eV": {"r²SCAN": 2.22, "r²SCAN+rVV10": 2.3, "PBEsol": 2.27, "RPBE": 1.94}, "log₁₀ D₀ at 400 °C, with D₀ in m²/s": {"r²SCAN": -5.8, "r²SCAN+rVV10": -5.8, "PBEsol": -5.9, "RPBE": -5.8}}, "log₁₀ of the permeability in the fastest direction, in atoms m⁻¹ s⁻¹": {"under S₂": {"100 °C": {"r²SCAN": -52.8, "r²SCAN+rVV10": -49.0, "PBEsol": -43.6, "RPBE": -54.3}, "400 °C": {"r²SCAN": -21.6, "r²SCAN+rVV10": -19.5, "PBEsol": -16.5, "RPBE": -22.4}, "800 °C": {"r²SCAN": -7.1, "r²SCAN+rVV10": -5.7, "PBEsol": -3.9, "RPBE": -7.6}}, "under H₂S and H₂": {"100 °C": {"r²SCAN": -60.8, "r²SCAN+rVV10": -56.9, "PBEsol": -53.6, "RPBE": -61.7}, "400 °C": {"r²SCAN": -25.0, "r²SCAN+rVV10": -22.8, "PBEsol": -21.0, "RPBE": -25.5}, "800 °C": {"r²SCAN": -8.2, "r²SCAN+rVV10": -6.9, "PBEsol": -5.7, "RPBE": -8.5}}}}, "the lowest form, in r²SCAN": {"form": "The guest is on a site of O, 0.23 Å from its centre. An atom of O (1.5 Å from the guest) lies off the sites, or shares one.", "guest's nearest atoms' distances, Å": {"O": [1.55]}, "guest's Bader charge, e": 0.7, "guest's Bader volume, Å³": 11.0, "quanta of the guest's vibrations, meV": [63, 66, 75], "relaxation volume, Å³": 12.0, "strain energy of the fixed cell, eV": 0.09, "atoms around the guest (x y z from it, Å)": "O 0.91 1.25 0.00; Ir -1.67 1.33 0.00; Ir 0.73 -1.13 -1.66; Ir 0.73 -1.13 1.66; O 1.55 -2.00 0.00; O 2.26 0.15 -1.67; O 2.26 0.15 1.67; O -0.76 2.20 -1.60; O -0.76 2.20 1.60; O -2.46 0.41 -1.61; O -2.46 0.41 1.61; O -0.70 -2.48 -1.60; O -0.70 -2.48 1.60; Ir 2.91 1.16 0.00; O -0.14 -0.19 3.19; O -0.14 -0.19 -3.19; O -2.91 -1.87 0.00"}, "the highest saddle for travel along [0 0 1], in r²SCAN": {"on a hop in which": "the guest moves 0.99 Å", "form": "The guest lies 1.37 Å from the nearest site, which is one of O.", "guest's nearest atoms' distances, Å": {"O": [1.83, 2.26, 2.32], "Ir": [2.29, 2.3]}, "guest's Bader charge, e": 0.45, "guest's Bader volume, Å³": 12.0, "quanta of the guest's vibrations across the path, meV": [34, 41], "relaxation volume, Å³": 9.4, "strain energy of the fixed cell, eV": 0.05, "atoms around the guest (x y z from it, Å)": "O 1.40 1.07 -0.50; O -1.87 -1.17 -0.49; Ir -0.39 2.21 -0.44; Ir 1.98 -0.13 1.17; O 0.78 -1.83 1.20; O -1.48 1.56 1.20; Ir -0.28 -2.48 -0.46; O 0.62 -1.62 -2.08; O -1.26 1.29 -2.07; Ir -2.58 -0.15 1.14; Ir 1.99 -0.14 -2.08; O 1.06 0.75 2.74; O 2.84 -0.98 -0.46; O 0.50 3.03 1.15; Ir -2.61 -0.16 -2.06; O -1.67 -1.01 2.72"}, "the highest saddle for travel in all three dimensions, in r²SCAN": {"on a hop in which": "an atom of O moves 2.43 Å", "form": "The guest is on a site of O, 0.54 Å from its centre. An atom of O (1.5 Å from the guest) lies off the sites, or shares one.", "guest's nearest atoms' distances, Å": {"O": [1.46]}, "guest's Bader charge, e": 0.94, "guest's Bader volume, Å³": 11.6, "quanta of the guest's vibrations across the path, meV": [83, 93], "relaxation volume, Å³": 19.5, "strain energy of the fixed cell, eV": 0.23, "atoms around the guest (x y z from it, Å)": "O 0.14 -0.14 -1.45; Ir 1.12 -1.12 1.26; Ir -1.43 1.43 -0.27; O -0.50 2.28 1.30; O -2.28 0.50 1.30; O 1.96 -1.96 -0.47; O 0.22 -0.22 2.84; O 2.58 0.23 1.21; O -0.23 -2.58 1.21; Ir 1.27 -1.27 -2.27; O -2.17 0.45 -1.95; O -0.45 2.17 -1.95; O 1.91 2.48 -0.41; O -2.48 -1.91 -0.41; Ir -1.22 1.22 2.83; O -0.19 -2.59 -2.08; O 2.59 0.19 -2.08"}, "path": {"about": "These hops can be repeated without end, with any steps between forms that differ by under 0.35 Å, which are taken to have no barrier and aren't listed. Energies here are r²SCAN's with the quicker settings, which can be 0.1 eV or more off, over form A, which is the lowest. A form with no energy wasn't fully relaxed in DFT, and its shape may be a learned potential's.", "forms": {"A": {"energy, eV": 0.0, "form": "The guest is on a site of O, 0.23 Å from its centre. An atom of O (1.5 Å from the guest) lies off the sites, or shares one.", "guest's nearest atoms' distances, Å": {"O": [1.55]}}, "B": {"energy, eV": null, "form": "The guest is on a site of O, 0.67 Å from its centre. An atom of O (1.6 Å from the guest) lies off the sites, or shares one.", "guest's nearest atoms' distances, Å": {"O": [1.64], "Ir": [2.11]}}, "C": {"energy, eV": null, "form": "The guest lies 1.09 Å from the nearest site, which is one of O. Site with no atom of its own within 0.7 Å: O (1.1 Å from the guest). An atom of O (1.8 Å from the guest) lies off the sites, or shares one.", "guest's nearest atoms' distances, Å": {"O": [1.78, 2.28], "Ir": [2.32]}}, "D": {"energy, eV": null, "form": "The guest lies 1.81 Å from the nearest site, which is one of O.", "guest's nearest atoms' distances, Å": {"O": [2.2, 2.2, 2.2, 2.21], "Ir": [2.4, 2.4, 2.41, 2.41]}}}, "hops": [{"from": "A", "to": "B", "top, eV": null, "note": "No saddle was shown to join these forms. The path is a learned potential's or a straight one, which DFT checked only by single points."}, {"from": "B", "to": "C", "in which": "an atom of O moves 0.59 Å and the guest moves 0.48 Å", "top, eV": 1.16}, {"from": "C", "to": "D", "in which": "the guest moves 0.99 Å", "top, eV": 1.42}, {"from": "D", "to": "C", "in which": "the guest moves 0.99 Å", "top, eV": 1.42}, {"from": "C", "to": "B", "in which": "an atom of O moves 0.59 Å and the guest moves 0.48 Å", "top, eV": 1.16}, {"from": "B", "to": "A", "top, eV": null, "note": "No saddle was shown to join these forms. The path is a learned potential's or a straight one, which DFT checked only by single points."}]}, "run_times": ["a perfect crystal, relaxed in r²SCAN in VASP, 3 runs (1 to 6 atoms): 86 to 685 s each on 32 vCPUs (AMD EPYC, Intel Xeon).", "a perfect crystal, relaxed in PBEsol in VASP, 2 runs (1 to 6 atoms): 42 to 514 s each on 32 vCPUs (AMD EPYC).", "a perfect crystal, relaxed in RPBE in VASP, 2 runs (1 to 6 atoms): 52 to 470 s each on 32 vCPUs (AMD EPYC).", "a perfect crystal, relaxed in r²SCAN+rVV10 in VASP, 2 runs (1 to 6 atoms): 92 to 683 s each on 32 vCPUs (AMD EPYC).", "a reference gas, relaxed in r²SCAN in VASP, with its vibrations, 4 runs (2 to 3 atoms): 197 to 478 s each on 16 vCPUs (AMD EPYC).", "a reference gas, relaxed in PBEsol in VASP, with its vibrations, 4 runs (2 to 3 atoms): 159 to 297 s each on 16 vCPUs (AMD EPYC).", "a reference gas, relaxed in RPBE in VASP, with its vibrations, 4 runs (2 to 3 atoms): 90 to 297 s each on 16 vCPUs (AMD EPYC, Intel Xeon).", "a reference gas, relaxed in r²SCAN+rVV10 in VASP, with its vibrations, 4 runs (2 to 3 atoms): 550 to 1,131 s each on 16 vCPUs (AMD EPYC, Intel Xeon).", "single points in r²SCAN and r²SCAN+rVV10 in VASP, with Bader charges by critic2, and r²SCAN's levels on the fine mesh, 5 runs (144 to 145 atoms): 5,963 to 14,223 s each on 32 vCPUs (AMD EPYC, Intel Xeon).", "a PBEsol single point in VASP, on the coarse mesh, 5 runs (144 to 145 atoms): 940 to 1,384 s each on 16 vCPUs (AMD EPYC, Intel Xeon).", "a RPBE single point in VASP, on the coarse mesh, 5 runs (144 to 145 atoms): 1,142 to 1,724 s each on 16 vCPUs (AMD EPYC, Intel Xeon).", "a search for forms and paths with the learned potential PET-MAD-S 1.6, which only proposes structures (145 atoms): 1,913 s on 8 vCPUs (Intel Xeon).", "a search for forms and paths with the learned potential PET-OMat-S 1.0, which only proposes structures (145 atoms): 2,419 s on 8 vCPUs (Intel Xeon).", "the choice of the next runs, with any further paths from the learned potential PET-MAD-S 1.6, 6 runs: 2 to 5 s each on 4 vCPUs (AMD EPYC, Intel Xeon).", "a r²SCAN single point in VASP, to screen a proposed structure, 43 runs (145 atoms): 746 to 6,826 s each on 16 vCPUs (AMD EPYC, Intel Xeon).", "a r²SCAN relaxation in VASP, with the guest's force constants (145 atoms): 4,654 s on 32 vCPUs (AMD EPYC).", "a r²SCAN search for a saddle in VASP, with the guest's force constants and a descent to its ends, 4 runs (145 atoms): 6,431 to 10,381 s each on 32 vCPUs (AMD EPYC, Intel Xeon).", "PBEsol single points in VASP, with and without spin, 2 runs (145 atoms): 1,854 to 2,287 s each on 16 vCPUs (AMD EPYC, Intel Xeon)."]}